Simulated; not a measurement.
{"formula": "RbCe2S4", "space_group": "Pnma", "property": "orbital make-up of the electronic states", "method": {"name": "r²SCAN+rVV10, with Löwdin's projections of the states", "program": "our DFT code", "known_error": "In our tests on 61 crystals, our DFT code and VASP agreed within 0.05 eV on a centre and 1 point on a share nine times in ten, but another choice of orbitals often changes a share by 10 to 60% of itself, and typically moves a centre by 0.1 eV, or by 0.3 for an early metal's d and 0.7 for a metal's p."}, "notes": ["Our DFT code projects the states on free atoms' orbitals, made orthogonal by Löwdin's method, and our own script averages over energy, so counts and shares are approximate.", "A shell's centre is the mean energy of the middle 80% of its filled states, over all its element's atoms, and its marks are the means around their 10% and 90% points. Its count includes its share of the bonds, so a formally empty shell has one too.", "Energies are from the Fermi level, and states are counted down to −12 eV, or −17 for Rb 4p, Ce 5d and S 3p. A shell may have gaps between its marks, so its centre is a mean and needn't be a level. Weight in a distant band can pull a mark far out, and the centre too.", "Densities of states are of both spins, and are converged to about 5%, except beside narrow peaks and in dips. Those at the Fermi level are averaged over about 0.1 eV, so beside a steep edge they take in its tail.", "The empty d shell of Rb isn't projected on, though those of Ca, Sr and Ba are. So the other atoms' figures take in part of that weight, and can read up to about a fifth higher than they would beside one of those three.", "Most metals' empty p shells aren't projected on, so their neighbours' counts and shares take in part of that weight.", "The d shell of Ce is wide enough to take in part of the neighbours' states, so its weight in the filled states and at the Fermi level can be too high.", "These states are calculated without spin–orbit coupling, which would split Ce 4f and Rb 4p.", "The remaining notes are on the crystal's structure and ground state.", "r²SCAN leaves the 4f electron of trivalent Ce at the Fermi level, which can make an insulator a metal. A partly filled 4f shell has several states in r²SCAN, and a calculation can end in one that is up to 0.1 eV per atom above the lowest.", "r²SCAN+rVV10 can give a metal moments that are too large, or that the real one lacks, and can choose the wrong order."], "caution": "The crystal's structure or ground state is in some doubt; see the notes after the results.", "structure": {"cell": {"a": 12.524, "b": 4.173, "c": 14.846}, "sites": [["Rb", "4c", 0.2451, 0.25, 0.1587], ["Ce", "4c", 0.0718, 0.25, 0.3915], ["Ce", "4c", 0.0768, 0.25, 0.8953], ["S", "4c", 0.0712, 0.25, 0.5766], ["S", "4c", 0.2908, 0.25, 0.8425], ["S", "4c", 0.381, 0.25, 0.5146], ["S", "4c", 0.4815, 0.25, 0.2833]], "relaxed_in": "r²SCAN+rVV10", "starting_structure": "a guess, made by putting other elements into another crystal's structure, and relaxing or resizing it with learned potentials"}, "values": {"filled_shells": {"Rb 4p": {"electrons_per_atom": 6.0, "centre_eV": -10.58, "lower_mark_eV": -10.9, "upper_mark_eV": -10.5}, "Ce 5d": {"electrons_per_atom": 1.9, "centre_eV": null, "lower_mark_eV": null, "upper_mark_eV": -2.0}, "Ce 4f": {"electrons_per_atom": 1.1, "centre_eV": -0.91, "lower_mark_eV": -2.3, "upper_mark_eV": 0.0}, "S 3p": {"electrons_per_atom": 4.7, "centre_eV": -2.35, "lower_mark_eV": -3.4, "upper_mark_eV": -1.5}}, "states_at_the_fermi_level_per_eV_per_atom": 1.52, "mean_states_per_eV_per_atom_in_ranges_from_the_fermi_level": {"−1.5 to 0 eV": 0.31, "−0.3 to 0 eV": 0.48, "0 to 0.3 eV": 0.48, "0 to 1.5 eV": 2.26}, "shares_at_the_fermi_level_percent": {"Ce 4f": 99}, "states_at_the_fermi_level_per_eV_per_atom_of_its_element": {"Ce 5d": 0.009, "Ce 4f": 5.29, "S 3p": 0.011}}, "ground_state": {"method": "r²SCAN+rVV10", "program": "our DFT code", "energy_above_hull_meV_per_atom": 14, "magnetic_order": "ferrimagnetic", "kind_of_order_is_decided_in_this_method": false}, "notes_on_the_results": {"notes": ["Part of Ce 5d lies far down, among the s bands, which pull its lower mark down to −12.0 eV, and can pull its centre too, which comes out at −3.90 eV, so neither is given as a value.", "Within 1.5 eV of the Fermi level the density of states, per eV and atom and averaged over about 0.1 eV, is highest (6.37) at +1.15 eV. It stays above half of that from +0.98 to +1.38 eV. Unaveraged, it is under 0.002, as in a gap or a very light band, from about −1.03 to −0.08 eV.", "The remaining notes are on the crystal's structure and ground state.", "The magnetic order is undecided, since the lowest states are too close to rank with confidence.", "The ground state's Fermi level lies less than 0.1 eV above a gap of about 1.0 eV, with 4 electrons between them for every 28 atoms, and less than 0.1 eV below a gap of about 0.6 eV, with 4 holes between them for every 28 atoms."]}, "run_times": {"this_property": ["Our DFT code, r²SCAN+rVV10 single point with density of states (28 atoms, 120 k-points, 19×19×19 k-mesh for the density of states, spin-polarised): 38 min on 16 vCPUs (Intel Xeon)."]}}